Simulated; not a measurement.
{"formula": "YPtAl4Ge2", "space_group": "R-3m", "property": "Bader charges", "method": {"name": "r²SCAN, with Bader's analysis of the density", "program": "our DFT code", "known_error": "In our tests on over 100 crystals, our DFT code's and VASP's mean charges of an element differed by 0.01 e in the median, and by about 0.3 e at most, in perchlorates, where our DFT code's match a calculation with all the electrons."}, "notes": ["Sites are numbered by element in the order of the structure's list, and are given only where an element's atoms differ by 0.05 e or more.", "A Bader charge is not an oxidation state: in a salt it's usually smaller, and in an alloy it also counts how the atoms share the space.", "Our own script averages the atoms' charges, and gives any maximum of the density on a bond between two like atoms of a non-metal or metalloid to those atoms.", "Electrons between the atoms, as in an electride, count as an atom's unless the density has a maximum there.", "The values leave out spin–orbit coupling."], "structure": {"cell": {"a": 4.154, "c": 31.251}, "sites": [["Y", "3a", 0, 0, 0], ["Pt", "3b", 0, 0, 0.5], ["Al", "6c", 0, 0, 0.1914], ["Al", "6c", 0, 0, 0.4195], ["Ge", "6c", 0, 0, 0.2777]], "relaxed_in": "r²SCAN", "starting_structure": "a guess, made by putting other elements into another crystal's structure, and relaxing or resizing it with learned potentials"}, "values": {"mean_charges_e": {"Y": 1.72, "Pt": -4.51, "Al": 1.9, "Ge": -2.41}, "charges_of_unlike_sites_e": {"Al1": 1.98, "Al2": 1.83}, "mean_basin_volumes_Å3": {"Y": 16.4, "Pt": 39.7, "Al": 7.6, "Ge": 34.5}}, "ground_state": {"method": "r²SCAN", "program": "our DFT code", "energy_above_hull_meV_per_atom": 0, "magnetic_order": "none"}, "run_times": {"this_property": ["Our DFT code, r²SCAN single point with Bader charges (8 atoms, 722 k-points): 18 s on 4 vCPUs (AMD EPYC)."]}}